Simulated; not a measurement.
{"material": "Fm-3m LiCl(100) on Pmc2₁ ScAlN₂(010) [wurtzite (10-10)]", "family": "junctions of semiconductors and insulators", "design": {"substrate": "ScAlN2", "film": "LiCl", "fit": 1}, "method": "One abrupt interface between two stoichiometric slabs in vacuum, at 0 K, with the film strained to the substrate. Indices are on the axes of each space group's standard setting. Each crystal was relaxed beforehand in r²SCAN+rVV10 in VASP. The learned potential PET-MAD ranked its faces and endings, and with D3 chose the arrangement, and but for magnetic metals and some other magnets set the film's thinning and inner displacements and each slab's far face, which DFT holds as they are. r²SCAN+rVV10 in our DFT code (PAW, 480 eV, dipole correction) relaxed up to 6 Å on each side of the interface, and the same atoms of each slab alone, for up to three pairs of endings. The values are those of the pair with the highest work of separation less the cost of its two cuts, which is the potential's less what the bare slabs gain in DFT. Band edges are those of the unstrained bulk crystals in HSE06, plus any spin–orbit shift from r²SCAN in VASP, lined up by the atoms' potentials in each slab's middle, and followed to the interface along any field there.", "check_against_measurements": {"summary": "The valence offsets were compared with published measurements on 103 pairs, whatever face was measured, and the conduction offsets on 40, many of them derived from measured gaps. They were 0.91 and 0.93 eV off (root mean square). Half of the valence offsets were within 0.38 eV, but 19 missed by over 1 eV, and the worst by 3.9 eV. Sorted afterwards, those with a face that is said to be made neutral by a partly filled plane, or with a warning of a field, did no better than predicting no change, and those with a gap of over 6 eV were about 1.2 eV off. The work and the dipole are unchecked. About a fifth of the library was added after this comparison: most of its magnets, ordered alloys and semimetals, every crystal of over 24 atoms, and those with Pr, Nd or a noble gas.", "properties": {"valence offset": {"bar": "missed, with a mean error in a change of 0.92 eV, against a bar of 0.35 and 1.76 for predicting no change", "least_change_taken_as_resolved": "0.95 eV"}, "conduction offset": {"bar": "missed, with a mean error in a change of 0.70 eV, against a bar of 0.35 and 1.42 for predicting no change", "least_change_taken_as_resolved": "0.95 eV"}}}, "known_limit": "Our DFT code often warns that a k-mesh, which is shifted off Γ, lacks the crystal's symmetry. For 107 bulk crystals with that warning, the HSE06 gaps were within 0.1 eV of VASP's. Its effect on the slabs is untested.", "warnings": ["Under this face, ScAlN₂'s ordered cell has planes with unlike shares of Sc and Al, where a random alloy's are alike. So its bare levels and the values belong to this ordering and ending, and needn't be the alloy's.", "ScAlN₂ is a small ordered cell, which stands for a crystal whose mixed atoms are usually disordered. Its gap and band edges may differ from a random one's by a few tenths of an eV.", "Nothing tests how far the two crystals would react in time, or whether this interface could be grown. Other faces, endings or oxygen contents can give very different values."], "caution": "Some of these results are doubtful; see the notes after them.", "substrate": {"formula": "ScAlN2", "space_group": "Pmc2_1", "lattice_lengths_A": [3.322, 5.916, 4.934], "face": "(010)", "cells_in_the_ending": 1, "outer_planes_before_relaxing": "ScN, AlN at 1.0 Å, AlN at 2.8 Å", "on_the_relaxed_bare_face": "each element's outermost atom lies at a depth of 0.0 Å for Sc, 0.0 Å for N and 0.9 Å for Al", "hse06_gap_eV": 4.21, "r2scan_rvv10_gap_without_spin_orbit_coupling_eV": 3.37, "spin_orbit_coupling_included": false, "bare_ionisation_energy_eV": 4.51, "bare_electron_affinity_eV": 0.3}, "film": {"formula": "LiCl", "space_group": "Fm-3m", "lattice_lengths_A": [5.083, 5.083, 5.083], "face": "(100)", "cells_in_the_ending": 1, "outer_planes_before_relaxing": "LiCl, LiCl at 2.5 Å", "on_the_relaxed_bare_face": "each element's outermost atom lies at a depth of 0.0 Å for Cl and 0.2 Å for Li", "note": "The lattice lengths are the unstrained crystal's, and the bare levels the strained film's.", "hse06_gap_eV": 7.89, "r2scan_rvv10_gap_without_spin_orbit_coupling_eV": 7.33, "spin_orbit_coupling_included": false, "bare_ionisation_energy_eV": 7.9, "bare_electron_affinity_eV": 0.0}, "fit": "4 cells of LiCl(100) on 3 of ScAlN₂(010), with [001] along [001], in 49.2 Å² and 160 atoms; the film is strained by −2.0% and −2.9% in the plane and +1.9% along its normal", "values": {"valence_offset_eV": -3.02, "conduction_offset_eV": 0.66, "work_of_separation_J_per_m2": 0.94, "shortest_distance_across_A": 2.02, "interface_dipole_eV": 0.36, "alignment": "straddling (type I), with the lower conduction edge in ScAlN₂ and the higher valence edge in ScAlN₂"}, "standard_errors": {}, "definitions": {"valence_offset_eV": "The film's valence edge less the substrate's.", "conduction_offset_eV": "The film's conduction edge less the substrate's.", "work_of_separation_J_per_m2": "The energy to part the interface into two relaxed slabs, with the film still strained.", "shortest_distance_across_A": "The shortest distance between an atom of the substrate and one of the film.", "interface_dipole_eV": "How far joining raises the film's levels against the substrate's, from where a common vacuum level puts them."}, "search": ["the learned potential PET-MAD, with D3's dispersion, relaxed 32 placings, and has a work of separation of 1.08 J/m² for this one", "ScAlN₂ ends, before relaxing and in one cell of its face, in ScN, AlN at 1.0 Å, AlN at 2.8 Å", "LiCl ends, before relaxing and in one cell of its face, in LiCl, LiCl at 2.5 Å", "ScAlN₂'s indices are on its ordered cell's axes, and its (010) is the (10-10) face of its parent wurtzite"], "other_endings": [], "bonding": "shortest distance across 2.02 Å (Li–N, the film's atom first); contacts within 1.17 times their covalent radii and 0.7 Å of both atoms' shortest: Li–N 4.1 per nm² at 2.02–2.03 Å, Cl–Sc 6.1 per nm² at 2.61–2.80 Å", "structure": {"cell_A": [[0.0, 4.934, 0.0], [-9.965, 0.0, 0.0], [0.0, 0.0, 56.0]], "symbols": "Sc N Al N N Al N Sc Sc N Al N N Al N Sc Sc N Al N N Al N Sc Sc N Al N N Al N Sc Sc N Al N N Al N Sc Sc N Al N N Al N Sc Sc N Al N N Al N Sc Sc N Al N N Al N Sc Sc N Al N N Al N Sc Sc N Al N N Al N Sc Sc N Al N N Al N Sc Sc N Al N N Al N Sc Li Cl Li Cl Li Cl Li Cl Li Cl Li Cl Li Cl Li Cl Li Cl Li Cl Li Cl Li Cl Li Cl Li Cl Li Cl Li Cl Li Cl Li Cl Li Cl Li Cl Li Cl Li Cl Li Cl Li Cl Li Cl Li Cl Li Cl Li Cl Li Cl Li Cl Li Cl Li Cl", "substrate_atoms": 96, "positions_from_the_learned_potential_A": [[-6.65, 4.9, 6.54], [-6.65, 2.86, 6.57], [-4.99, 2.43, 7.41], [-4.99, 0.51, 7.55], [-4.99, 2.97, 9.22], [-4.99, 4.84, 9.34], [-6.65, 0.31, 10.25], [-6.65, 2.47, 10.29], [-6.64, 0.0, 12.36], [-6.64, 2.77, 12.41], [-4.98, 2.38, 13.34], [-4.98, 0.5, 13.46], [-4.98, 2.96, 15.11], [-4.98, 4.84, 15.23], [-6.64, 0.31, 16.15], [-6.64, 2.47, 16.2], [-6.64, 0.0, 18.28], [-6.64, 2.77, 18.33], [-4.98, 2.38, 19.25], [-4.98, 0.5, 19.37], [-4.98, 2.96, 21.02], [-4.98, 4.84, 21.14], [-6.64, 0.31, 22.07], [-6.64, 2.47, 22.12], [-6.66, 0.0, 24.18], [-6.66, 2.77, 24.22], [-4.98, 2.37, 25.1], [-4.98, 0.5, 25.18], [-4.97, 2.98, 26.85], [-4.96, 4.89, 26.97], [-6.58, 0.37, 27.92], [-6.58, 2.47, 27.95], [-3.33, 4.9, 6.54], [-3.33, 2.86, 6.57], [-1.67, 2.43, 7.41], [-1.67, 0.51, 7.55], [-1.67, 2.97, 9.22], [-1.67, 4.84, 9.34], [-3.33, 0.31, 10.25], [-3.33, 2.47, 10.29], [-3.32, 0.0, 12.36], [-3.32, 2.77, 12.41], [-1.66, 2.38, 13.34], [-1.66, 0.5, 13.46], [-1.66, 2.96, 15.11], [-1.66, 4.84, 15.23], [-3.32, 0.31, 16.15], [-3.32, 2.47, 16.2], [-3.32, 0.0, 18.28], [-3.32, 2.77, 18.33], [-1.66, 2.38, 19.25], [-1.66, 0.5, 19.37], [-1.66, 2.96, 21.02], [-1.66, 4.84, 21.14], [-3.32, 0.31, 22.07], [-3.32, 2.47, 22.12], [-3.29, 0.0, 24.18], [-3.3, 2.77, 24.22], [-1.66, 2.38, 25.18], [-1.65, 0.5, 25.28], [-1.68, 2.97, 26.98], [-1.68, 4.89, 27.1], [-3.37, 0.4, 27.87], [-3.38, 2.44, 28.01], [-0.01, 4.9, 6.54], [-0.01, 2.86, 6.57], [-8.31, 2.43, 7.41], [-8.31, 0.51, 7.55], [-8.31, 2.97, 9.22], [-8.31, 4.84, 9.34], [-0.0, 0.31, 10.25], [-0.0, 2.47, 10.29], [0.0, 0.0, 12.36], [0.0, 2.77, 12.41], [-8.3, 2.38, 13.34], [-8.3, 0.5, 13.46], [-8.3, 2.96, 15.11], [-8.3, 4.84, 15.23], [0.0, 0.31, 16.15], [0.0, 2.47, 16.2], [0.0, 0.0, 18.28], [0.0, 2.77, 18.33], [-8.3, 2.38, 19.25], [-8.3, 0.5, 19.37], [-8.3, 2.96, 21.02], [-8.3, 4.84, 21.14], [0.0, 0.31, 22.07], [0.0, 2.47, 22.12], [-9.96, 0.01, 24.21], [-9.96, 2.78, 24.25], [-8.3, 2.38, 25.17], [-8.3, 0.51, 25.3], [-8.29, 2.98, 26.96], [-8.29, 4.89, 27.11], [-9.96, 0.37, 27.98], [-9.96, 2.46, 27.98], [-9.89, 2.73, 49.27], [-9.89, 0.26, 49.46], [-9.88, 0.26, 46.88], [-9.89, 2.73, 46.82], [-9.89, 2.73, 44.26], [-9.89, 0.26, 44.26], [-9.89, 0.26, 41.67], [-9.89, 2.73, 41.67], [-9.89, 2.73, 39.08], [-9.89, 0.26, 39.08], [-9.89, 0.26, 36.49], [-9.89, 2.73, 36.49], [-9.9, 2.73, 34.13], [-9.89, 0.26, 33.89], [-0.1, 0.21, 30.02], [-9.89, 2.73, 30.56], [-4.9, 2.73, 49.27], [-4.9, 0.26, 49.46], [-4.9, 0.26, 46.88], [-4.9, 2.73, 46.82], [-4.91, 2.73, 44.26], [-4.91, 0.26, 44.26], [-4.91, 0.26, 41.67], [-4.91, 2.73, 41.67], [-4.91, 2.73, 39.08], [-4.91, 0.26, 39.08], [-4.91, 0.26, 36.49], [-4.91, 2.73, 36.49], [-4.9, 2.72, 34.12], [-4.91, 0.26, 33.85], [-5.62, 0.21, 29.71], [-5.08, 2.72, 30.16], [-2.41, 0.26, 49.27], [-2.41, 2.73, 49.46], [-2.41, 2.73, 46.88], [-2.41, 0.26, 46.82], [-2.41, 0.26, 44.26], [-2.41, 2.73, 44.26], [-2.41, 2.73, 41.67], [-2.41, 0.26, 41.67], [-2.41, 0.26, 39.08], [-2.41, 2.73, 39.08], [-2.41, 2.73, 36.49], [-2.41, 0.26, 36.49], [-2.41, 0.26, 33.68], [-2.41, 2.73, 33.82], [-2.23, 2.73, 31.5], [-2.35, 0.26, 31.16], [-7.39, 0.26, 49.27], [-7.39, 2.73, 49.46], [-7.39, 2.73, 46.88], [-7.4, 0.26, 46.82], [-7.4, 0.26, 44.26], [-7.4, 2.73, 44.26], [-7.4, 2.73, 41.67], [-7.4, 0.26, 41.67], [-7.4, 0.26, 39.08], [-7.4, 2.73, 39.08], [-7.4, 2.73, 36.49], [-7.4, 0.26, 36.49], [-7.4, 0.26, 33.79], [-7.4, 2.72, 33.83], [-7.55, 2.71, 31.5], [-7.5, 0.25, 31.22]], "relaxed_positions_A": [[-6.65, 4.9, 6.54], [-6.65, 2.86, 6.57], [-4.99, 2.43, 7.41], [-4.99, 0.51, 7.55], [-4.99, 2.97, 9.22], [-4.99, 4.84, 9.34], [-6.65, 0.31, 10.25], [-6.65, 2.47, 10.29], [-6.64, 0.0, 12.36], [-6.64, 2.77, 12.41], [-4.98, 2.38, 13.34], [-4.98, 0.5, 13.46], [-4.98, 2.96, 15.11], [-4.98, 4.84, 15.23], [-6.64, 0.31, 16.15], [-6.64, 2.47, 16.2], [-6.64, 0.0, 18.28], [-6.64, 2.77, 18.33], [-4.98, 2.38, 19.25], [-4.98, 0.5, 19.37], [-4.98, 2.96, 21.02], [-4.98, 4.84, 21.14], [-6.64, 0.31, 22.07], [-6.64, 2.47, 22.12], [-6.67, 0.0, 24.18], [-6.66, 2.78, 24.22], [-4.98, 2.37, 25.1], [-4.99, 0.49, 25.19], [-4.98, 2.96, 26.86], [-4.97, 4.87, 26.98], [-6.59, 0.37, 27.93], [-6.6, 2.46, 27.95], [-3.33, 4.9, 6.54], [-3.33, 2.86, 6.57], [-1.67, 2.43, 7.41], [-1.67, 0.51, 7.55], [-1.67, 2.97, 9.22], [-1.67, 4.84, 9.34], [-3.33, 0.31, 10.25], [-3.33, 2.47, 10.29], [-3.32, 0.0, 12.36], [-3.32, 2.77, 12.41], [-1.66, 2.38, 13.34], [-1.66, 0.5, 13.46], [-1.66, 2.96, 15.11], [-1.66, 4.84, 15.23], [-3.32, 0.31, 16.15], [-3.32, 2.47, 16.2], [-3.32, 0.0, 18.28], [-3.32, 2.77, 18.33], [-1.66, 2.38, 19.25], [-1.66, 0.5, 19.37], [-1.66, 2.96, 21.02], [-1.66, 4.84, 21.14], [-3.32, 0.31, 22.07], [-3.32, 2.47, 22.12], [-3.3, 0.0, 24.18], [-3.31, 2.78, 24.23], [-1.67, 2.37, 25.18], [-1.65, 0.5, 25.29], [-1.69, 2.96, 26.98], [-1.69, 4.88, 27.1], [-3.38, 0.4, 27.88], [-3.39, 2.43, 28.0], [-0.01, 4.9, 6.54], [-0.01, 2.86, 6.57], [-8.31, 2.43, 7.41], [-8.31, 0.51, 7.55], [-8.31, 2.97, 9.22], [-8.31, 4.84, 9.34], [-0.0, 0.31, 10.25], [-0.0, 2.47, 10.29], [0.0, 0.0, 12.36], [0.0, 2.77, 12.41], [-8.3, 2.38, 13.34], [-8.3, 0.5, 13.46], [-8.3, 2.96, 15.11], [-8.3, 4.84, 15.23], [0.0, 0.31, 16.15], [0.0, 2.47, 16.2], [0.0, 0.0, 18.28], [0.0, 2.77, 18.33], [-8.3, 2.38, 19.25], [-8.3, 0.5, 19.37], [-8.3, 2.96, 21.02], [-8.3, 4.84, 21.14], [0.0, 0.31, 22.07], [0.0, 2.47, 22.12], [-9.97, 0.01, 24.21], [-9.97, 2.78, 24.25], [-8.31, 2.38, 25.17], [-8.31, 0.5, 25.3], [-8.3, 2.97, 26.96], [-8.3, 4.88, 27.11], [-9.97, 0.36, 28.0], [-9.97, 2.46, 27.99], [-9.88, 2.72, 49.32], [-9.88, 0.25, 49.5], [-9.87, 0.26, 46.93], [-9.88, 2.72, 46.86], [-9.88, 2.72, 44.3], [-9.88, 0.25, 44.3], [-9.88, 0.25, 41.71], [-9.88, 2.72, 41.71], [-9.88, 2.72, 39.12], [-9.88, 0.25, 39.12], [-9.88, 0.25, 36.53], [-9.88, 2.72, 36.53], [-9.88, 2.72, 34.15], [-9.88, 0.25, 33.96], [-0.06, 0.19, 30.0], [-9.87, 2.71, 30.59], [-4.89, 2.72, 49.32], [-4.89, 0.25, 49.5], [-4.89, 0.26, 46.93], [-4.9, 2.72, 46.86], [-4.9, 2.72, 44.3], [-4.9, 0.25, 44.3], [-4.9, 0.25, 41.71], [-4.9, 2.72, 41.71], [-4.9, 2.72, 39.12], [-4.9, 0.25, 39.12], [-4.9, 0.25, 36.53], [-4.9, 2.72, 36.53], [-4.9, 2.72, 34.13], [-4.9, 0.25, 33.92], [-5.58, 0.2, 29.68], [-5.1, 2.7, 30.19], [-2.4, 0.26, 49.32], [-2.4, 2.72, 49.5], [-2.4, 2.72, 46.93], [-2.4, 0.25, 46.86], [-2.4, 0.25, 44.3], [-2.4, 2.72, 44.3], [-2.4, 2.72, 41.71], [-2.4, 0.25, 41.71], [-2.4, 0.25, 39.12], [-2.4, 2.72, 39.12], [-2.4, 2.72, 36.53], [-2.4, 0.25, 36.53], [-2.4, 0.26, 33.66], [-2.4, 2.72, 33.86], [-2.21, 2.73, 31.52], [-2.33, 0.26, 31.21], [-7.38, 0.26, 49.32], [-7.38, 2.72, 49.5], [-7.38, 2.72, 46.93], [-7.39, 0.25, 46.86], [-7.39, 0.25, 44.3], [-7.39, 2.72, 44.3], [-7.39, 2.72, 41.71], [-7.39, 0.25, 41.71], [-7.39, 0.25, 39.12], [-7.39, 2.72, 39.12], [-7.39, 2.72, 36.53], [-7.39, 0.25, 36.53], [-7.39, 0.25, 33.73], [-7.39, 2.72, 33.86], [-7.5, 2.71, 31.5], [-7.48, 0.24, 31.26]], "largest_force_eV_per_A": 0.073}, "notes_on_the_results": {"warnings": ["The joined cell has rearranged, moving an atom of Li in LiCl by 1.8 Å, and another search could end elsewhere."]}, "run_times": ["structure search with the learned potential PET-MAD and D3 (160 atoms): 220 s on 16 vCPUs (AMD EPYC).", "r²SCAN+rVV10 potentials and edges of a bulk crystal in our DFT code, 2 runs (2 to 8 atoms): 4 to 7 s each on 16 vCPUs (AMD EPYC).", "HSE06 band edges of a bulk crystal in our DFT code, 2 runs (2 to 8 atoms): 4 to 5 s each on 16 vCPUs (AMD EPYC).", "r²SCAN+rVV10 relaxation of a slab in our DFT code, 3 runs (64 to 160 atoms): 48 to 176 s each on 16 vCPUs (AMD EPYC, Intel Xeon).", "r²SCAN+rVV10 single point of a slab in our DFT code, 3 runs (64 to 160 atoms): 21 to 186 s each on 16 vCPUs (AMD EPYC, Intel Xeon)."]}